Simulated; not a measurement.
{"film": "amorphous InGaZnO₄ of low density (5.24 g/cm³)", "defect": "one Cl in place of an O", "series": "Cl atoms in place of O in amorphous InGaZnO₄ of low density (5.24 g/cm³), from site to site", "method": "Plane-wave PAW DFT in our DFT code, at the one k-point (¼, ¼, ¼) and at the film's own fixed lattice. r²SCAN found the structures, with the middle of a smooth cutoff at 330 eV in the searches and then at 540 eV. HSE06, DD-PBE0 and HISS are single points at those structures, at 510 eV. DD-PBE0 has 1/ε∞ = 0.307 of exact exchange, by the film's calculated ε∞, and HISS is a double range-separated hybrid. An even number of electrons was relaxed without spin, and then tested for a lower magnetic state in r²SCAN, but not in the hybrids. \"HSE06, relaxed\" is no single point, but has each structure converged again in HSE06. At each charge DFT relaxed starting structures about the site. Where a first round of those gave a form of the wanted sort, with an even number of electrons, a learned potential proposed more. The lowest form of that sort was taken, which needn't be the lowest in the cell. Where hops were searched, it then settled, step by step, into any lower minimum that it reaches with its charge kept, either over less than 0.2 eV or, if that minimum is no hop away, by a way no higher than its lowest hop. The film wasn't annealed about it. At +1 it's the ion Cl⁻ at the chosen O's site, or within 2.5 Å of it. At −1, r²SCAN searched for a form that traps two further electrons on metals, of which one lies within 4.2 Å of that site or of the ion. Where there is none, or the level (+1/−1) lies over the conduction edge, it's a shallow donor as far as this search shows, and any such trap is at most metastable. Its starts had the ion at or beside its site, so that form and level are for an ion that has had no time to diffuse away. Parting into a neutral vacancy and a distant ion is often lower, and is estimated apart, where both were calculated. That adds the vacancy's formation energy to that of the added ion that is its cell's lowest in r²SCAN, with no interaction or barrier. Charge 0 wasn't searched, since all three traps of one electron that we tested gave it to the band in a larger cell. A hop moves the defect by over 1.5 Å, or changes which anions are bonded to each other. It keeps its charge all the way, and in r²SCAN has a barrier back of at least 0.15 eV. Ways on which the charge leaves for a band weren't aimed at, and don't count. A move of under 2.5 Å counts only if the ion both loses a metal and gains one. Changing places with an O was hardly searched. A hop may only cross the void that it's in, and leaving that can take several times as much, so the lowest doesn't show how mobile it is. Its hops were aimed at places between the film's atoms. Most leave its own site vacant, though an O may move in. Those by way of a second vacancy, which may be far lower, weren't searched. A hop's barrier is r²SCAN's highest saddle over the start, with no zero-point energy or correction for images. Where it has several, those within 0.1 eV of that one were tested too, and some lower ones, as where its prefactor is large. Its rate adds the waiting time over any of them that lengthens the wait by a quarter or more in some method. An untested one may still be the slowest. A rate is along that one way, and counts no time in any minimum but the start. A hop's end may fall further. A single hop may be undone, so these aren't the activation energies of diffusion. Climbing-image nudged elastic bands (NEBs) ran towards the likeliest neighbouring minima. A saddle was sought at each hump, and any that converged was relaxed down both sides, until saddles, or NEBs with no hump, joined the two ends, or a few rounds had run. The lowest hops found are given, with each sort of end in turn. Rates are from harmonic transition-state theory with quantum modes and no thermal expansion, times Skodje and Truhlar's tunnelling factor for a parabolic barrier. A prefactor is one saddle's rate divided by exp(−barrier/kT), so it includes the zero-point energy, which the barrier leaves out. Every method's rate has r²SCAN's prefactor, in which any other mode within 15 cm⁻¹ of zero counts as 15. The modes are the whole cell's, at the lower cutoff. Structures and charges are r²SCAN's. A way that was still unjoined after a few rounds of NEBs was dropped, unless those put it under every joined hop, in which case more were run. In, Ga and Zn count as bonded to O, F or N within 2.65, 2.35 and 2.5 Å, and to Cl within 0.35 more. Two anions are bonded within 2.1 Å, or 2.3 with Cl. A metal's count of O leaves out an added O₂. Its bond to O is broken or made if it passes that length by 0.15 Å on both sides.", "film's_making": "The film is modelled by 8 cubic, periodic and stoichiometric cells of 168 atoms, with no surface and no hydrogen of their own. A learned potential cooled each from a melt, at 10 K/ps from 1,900 to 700 K, in a swollen box that it then released, which left it less dense, with wider voids. r²SCAN relaxed the cells to zero pressure, though a cube keeps a shear stress of about 1 GPa, and aged them: it put a vacancy (neutral, and +2) or a proton at each O, or a hydride beside each metal atom, relaxed, undid that and relaxed again, and kept any form that was over 0.04 eV lower with no O–O or metal–metal bond. A wider search can still find lower ones. A sputtered or ALD film isn't made so, and its structure may differ.", "known_errors": "At 14 sites of seven such defects in two compositions, r²SCAN's search was repeated with about twice the starts and paths. Two, of F and Cl in an O's place, found lower starts and hadn't ended. Of the others' 14 lowest barriers, eight stayed within 0.05 eV, and six fell, by 3 to 23%, so a lower hop is often missed. Converged again in cells four times as large, in r²SCAN at the lower cutoff, 13 barriers moved by 0.06 eV (root mean square; 4% of their mean), and one of them by about 20%. Another, which moves 26 atoms, didn't converge there. At the same structures, 94 r²SCAN barriers, none of them O₂'s, differed in VASP by 0.05 eV (root mean square; 4% of their mean), and the oxide ion's by 9%. Against the RPA at the same structures, 131 barriers of F, Cl, N₂ and the oxide ion differed by 8% in r²SCAN, 4% in HSE06, 5% in DD-PBE0 and 14% in HISS (root mean squares, over their mean of 1.3 eV). These defects' prefactors weren't tested, and nor was the harmonic approximation.", "lab_check": "We know of no measured barrier or rate that is surely this defect's, so these values are unchecked.", "cell": {"atoms": "In24 Ga24 Zn24 O96", "side_Å": 13.34, "film's_density_g/cm³": 5.24}, "site": "cell 8, site 75 (Ga2Zn), an O that was chosen at random, apart from its cell's others", "charges": [{"charge": "+1", "start": {"it_is": "a chloride ion", "its_anions": [{"atom": "Cl", "its_metals_(and_how_many_O_each_has)": "Ga at 2.15 Å (3 O)", "Bader_charge_e": -0.62}]}, "search": "56 relaxations at neighbouring places, 41 NEBs and 35 saddles, some of which may be the same", "hops": [{"hop": "Cl moves to another place", "its_move_Å": 4.42, "its_metals": {"kept": "none", "lost": "Ga", "gained": "InZn"}, "from_its_site_at_the_start_and_the_end_Å": [0.3, 4.6], "an_O_ends_within_1_Å_of_where_it_was": false, "saddles_on_the_way": 1, "film's_change": {"furthest_move": "Cl by 4.42 Å", "move_over_0.5_Å": "1 Cl and 1 O"}, "saddle": {"its_unstable_mode_moves_most": "Cl", "its_anions": [{"atom": "Cl", "its_metals_(and_how_many_O_each_has)": "Ga at 2.40 Å (4 O)", "Bader_charge_e": -0.69}], "atoms_within_3.5_Å_of_the_moving_Cl_xyz": "Cl 0.00 0.00 0.00; Ga -2.17 0.29 0.97; O -2.76 -0.86 -0.40; O -1.17 0.85 2.55; Zn 0.46 1.92 2.19; O 2.16 0.99 2.03; O 0.73 2.48 -1.90; O 2.43 -1.98 0.73; Zn 2.07 -0.92 2.35; Ga 3.14 1.29 0.53; O 3.25 0.54 -1.16", "imaginary_wavenumber_cm⁻¹": 54}, "end": {"it_is": "a chloride ion", "its_anions": [{"atom": "Cl", "its_metals_(and_how_many_O_each_has)": "Zn at 2.73 Å (4 O), In at 2.80 Å (5 O)", "Bader_charge_e": -0.71}]}, "end_over_the_start_eV": {"r²SCAN": 1.53, "HSE06": 1.66, "DD-PBE0": 1.69, "HISS": 1.78, "HSE06, relaxed": 1.66}, "barrier_eV": {"r²SCAN": 1.76, "HSE06": 1.94, "DD-PBE0": 1.99, "HISS": 2.13, "HSE06, relaxed": 1.94}, "barrier's_range_across_methods": {"eV": 0.36, "percent_of_their_mean": 19}, "zero-point_change_eV": -0.02, "rates": {"100 °C": {"prefactor_THz": 1.6, "log10_of_the_rate_per_second": {"r²SCAN": -11.6, "HSE06": -14.0, "DD-PBE0": -14.6, "HISS": -16.5, "HSE06, relaxed": -14.1}, "range_in_decades": 4.9}, "250 °C": {"prefactor_THz": 1.4, "log10_of_the_rate_per_second": {"r²SCAN": -4.8, "HSE06": -6.5, "DD-PBE0": -7.0, "HISS": -8.3, "HSE06, relaxed": -6.6}, "range_in_decades": 3.5}, "400 °C": {"prefactor_THz": 1.4, "log10_of_the_rate_per_second": {"r²SCAN": -1.1, "HSE06": -2.4, "DD-PBE0": -2.8, "HISS": -3.8, "HSE06, relaxed": -2.4}, "range_in_decades": 2.7}}}], "barriers_of_the_other_hops_that_were_found,_in_r²SCAN_at_the_lower_cutoff_eV": [1.8, 2.9], "notes": ["While its hops were searched, it settled 0.50 eV under the first search's lowest form, in r²SCAN, and they start from there."]}], "note_on_the_runs": "A run of rough relaxations has up to four, with the time of all and the steps of the longest.", "run_times": ["rough r²SCAN relaxations of a search, in our DFT code, 16 runs (168 atoms): 253 to 1,533 s each on 4 vCPUs (AMD EPYC, AMD EPYC 9755, Intel Xeon).", "rough r²SCAN bands, with their saddles and descents, in our DFT code, 41 runs (168 atoms): 176 to 3,137 s each on 4 vCPUs (AMD EPYC, AMD EPYC 9755, Intel Xeon).", "r²SCAN saddle search and single point, in our DFT code (168 atoms): 387 s on 8 vCPUs (AMD EPYC 9755).", "single points in HSE06, DD-PBE0, HISS, with the search for lower states, in our DFT code, 2 runs (168 atoms): 43 to 51 s each on one H100.", "HSE06 saddle search and single point, in our DFT code (168 atoms): 29 s on one H100.", "r²SCAN relaxation and single point, in our DFT code (168 atoms): 369 s on 8 vCPUs (AMD EPYC 9755).", "HSE06 relaxation and single point, in our DFT code (168 atoms): 29 s on one H100.", "the whole cell's rough r²SCAN force constants, by finite differences, in our DFT code, 2 runs (168 atoms): 215 to 261 s each on one H100."]}